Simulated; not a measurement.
{"material": "I4/mmm NbGa₃(001) on F-43m InP(100)", "family": "metals on semiconductors and insulators", "design": {"substrate": "InP", "film": "NbGa3", "fit": 1}, "method": "One abrupt interface between two stoichiometric slabs in vacuum, at 0 K, with the film strained to the substrate. Indices are on the axes of each space group's standard setting. Each crystal was relaxed beforehand in r²SCAN+rVV10 in VASP. The learned potential PET-MAD ranked its faces and endings, and with D3 chose the arrangement, and but for magnetic metals and some other magnets set the film's thinning and inner displacements and each slab's far face, which DFT holds as they are. r²SCAN+rVV10 in our DFT code (PAW, 480 eV, dipole correction) relaxed up to 6 Å on each side of the interface, and the same atoms of each slab alone, for up to three pairs of endings. The values are those of the pair with the highest work of separation less the cost of its two cuts, which is the potential's less what the bare slabs gain in DFT. That pair's bare substrate is then looked up in a table, made once beforehand, of the slabs that this library's calculations relaxed for the same cut of that face. The lowest in the same cell and on the same k-mesh is taken, unless one on another mesh, or in a smaller cell that tiles this one, is clearly lower. Any with more paired anions is passed over. The table's slab is run as it stands, in this cell and on this k-mesh, and here it's 0.33 J/m² lower than the search's own. So the work of separation, the substrate's bare levels and the dipole are that slab's. The bare film is the search's own, and may not be its lowest. The field that carries the joined cell's band edges to the interface is still fitted with the search's own slab. Band edges are those of the unstrained bulk crystals in HSE06, plus any spin–orbit shift, lined up by the atoms' potentials in each slab's middle, and followed to the interface along any field there. The spin–orbit shifts of InP are from r²SCAN in VASP.", "check_against_measurements": {"summary": "The barriers were compared with published measurements on 249 pairs, whatever face was measured and with a pair's two barriers related by its measured gap, and were 0.45 eV off for electrons and 0.53 for holes (root mean square), with the largest misses on wide gaps. Their differences between two substrates under one metal beat predicting none, though for electrons only narrowly without the gaps of over 5 eV, but those between two metals on one substrate didn't: they were 0.44 eV off against 0.38, though 70% of those measured at 0.2 eV or more had the right sign. The works were compared with those of 62 pairs, mostly from liquid drops on ceramics or glass and then raised by 28% (the median by which the solid metals' calculated surface energies exceed their liquids' measured surface tensions), and were 0.76 J/m² too high on average, most of all on nitrides, SiC and diamond, and their differences were worse than predicting none (1.04 against 0.54 J/m²). The dipole is unchecked. Where two metals' barriers were calculated to differ by 0.65 eV or more, the measured difference was typically a third of that, so a ranking of metals is the calculation's, and may not hold in real contacts. The 25 electron barriers that were calculated at 0.6 eV or less, with 1.5 eV or more for holes, were 0.5 eV too low on average. About a fifth of the library was added after this comparison: most of its magnets, ordered alloys and semimetals, every crystal of over 24 atoms, and those with Pr, Nd or a noble gas. Eleven electron barriers with those metals, seven of them Cr's, were then 0.77 eV off, or 0.43 without Cr on BN, which was 2.2 eV too low. Three more were stopped unfinished.", "properties": {"electron barrier": {"bar": "missed, with an error in a change of substrate of 0.63 eV, against a bar of 0.40 and 1.31 for predicting no change", "least_change_taken_as_resolved": "0.65 eV"}, "hole barrier": {"bar": "missed, with an error in a change of substrate of 0.80 eV, against a bar of 0.40 and 1.71 for predicting no change", "least_change_taken_as_resolved": "0.8 eV"}}, "failed": {"a barrier's change between two metals on one substrate": "an error of 0.44 eV, against a bar of 0.40 and 0.38 for predicting no change", "work of separation": "an error in a change of 1.04 J/m², against a bar of 0.45 and 0.54 for predicting no change"}}, "known_limit": "Against measurements of liquid metals on crystals with a gap, this method's works of separation did worse than predicting no change. They are those of ideal, clean faces, and can be many times the measured ones, above all on diamond, SiC and nitrides. Our DFT code often warns that a k-mesh, which is shifted off Γ, lacks the crystal's symmetry. For 107 bulk crystals with that warning, the HSE06 gaps were within 0.1 eV of VASP's. Its effect on the slabs is untested.", "warnings": ["Nothing tests how far the two crystals would react in time, or whether this interface could be grown. Other faces, endings or oxygen contents can give very different values."], "caution": "Some of these results are doubtful; see the notes after them.", "substrate": {"formula": "InP", "space_group": "F-43m", "lattice_lengths_A": [5.886, 5.886, 5.886], "face": "(100)", "cells_in_the_ending": 2, "outer_planes_before_relaxing": "P, In₂ at 1.5 Å, P₂ at 2.9 Å", "on_the_relaxed_bare_face": "each element's outermost atom lies at a depth of 0.0 Å for P and 1.0 Å for In", "hse06_gap_eV": 1.38, "r2scan_rvv10_gap_without_spin_orbit_coupling_eV": 1.06, "spin_orbit_coupling_included": true, "bare_ionisation_energy_eV": 5.82, "bare_electron_affinity_eV": 4.43}, "film": {"formula": "NbGa3", "space_group": "I4/mmm", "lattice_lengths_A": [3.779, 3.779, 8.69], "face": "(001)", "cells_in_the_ending": 1, "outer_planes_before_relaxing": "NbGa, Ga₂ at 2.2 Å", "on_the_relaxed_bare_face": "each element's outermost atom lies at a depth of 0.0 Å for Ga and 0.5 Å for Nb", "note": "The lattice lengths are the unstrained crystal's, and the bare levels the strained film's.", "bare_work_function_eV": 4.38}, "fit": "5 cells of NbGa₃(001) on 4 of InP(100), with [2-10] along [01-1], in 69.3 Å² and 124 atoms; the film is strained by −1.5% and −1.5% in the plane and +0.8% along its normal", "values": {"electron_barrier_eV": 0.6, "hole_barrier_eV": 0.78, "work_of_separation_J_per_m2": 1.95, "shortest_distance_across_A": 2.4, "interface_dipole_eV": -0.66}, "standard_errors": {}, "definitions": {"electron_barrier_eV": "The substrate's conduction edge less the Fermi level.", "hole_barrier_eV": "The Fermi level less the substrate's valence edge.", "work_of_separation_J_per_m2": "The energy to part the interface into two relaxed slabs, with the film still strained.", "shortest_distance_across_A": "The shortest distance between an atom of the substrate and one of the film.", "interface_dipole_eV": "How far joining raises the film's levels against the substrate's, from where a common vacuum level puts them."}, "search": ["the learned potential PET-MAD, with D3's dispersion, relaxed 32 placings of 4 pairs of endings, and has a work of separation of 2.52 J/m² for this one, against its own bare slabs", "InP(100) is made neutral by a partly filled outer plane, and ends, before relaxing and in 2 cells of its face, in P, In₂ at 1.5 Å, P₂ at 2.9 Å", "NbGa₃ ends, before relaxing and in one cell of its face, in NbGa, Ga₂ at 2.2 Å"], "other_endings": null, "bonding": "shortest distance across 2.40 Å (Ga–P, the film's atom first); contacts within 1.17 times their covalent radii and 0.7 Å of both atoms' shortest: Ga–P 5.8 per nm² at 2.40–2.47 Å, Nb–P 5.8 per nm² at 2.57–2.59 Å, Ga–In 5.8 per nm² at 2.85–2.90 Å, Nb–In 5.8 per nm² at 3.06 Å", "structure": {"cell_A": [[0.0, 8.324, 0.0], [-8.324, 0.0, 0.0], [0.0, 0.0, 50.4]], "symbols": "P In In P P In In P P In In P P In In P P In In P P In In P P In In P P In In P P In In P P In In P P In In P P In In P P In In P P In In P P In In P P In In P Ga Ga Nb Ga Ga Ga Nb Ga Ga Ga Nb Ga Ga Ga Nb Ga Ga Ga Nb Ga Ga Ga Nb Ga Ga Ga Nb Ga Ga Ga Nb Ga Ga Ga Nb Ga Ga Ga Nb Ga Ga Ga Nb Ga Ga Ga Nb Ga Ga Ga Nb Ga Ga Ga Nb Ga Ga Ga Nb Ga", "substrate_atoms": 64, "positions_from_the_learned_potential_A": [[-8.32, 6.19, 7.08], [-5.77, 2.09, 8.9], [-2.56, 2.09, 8.91], [-2.09, 4.17, 10.32], [-6.24, 4.17, 10.31], [-0.0, 0.02, 11.81], [-0.0, 4.14, 11.81], [-0.0, 6.24, 13.28], [0.0, 2.08, 13.28], [-6.24, 2.08, 14.75], [-2.08, 2.08, 14.75], [-2.08, 4.16, 16.22], [-6.24, 4.16, 16.22], [-0.0, 0.0, 17.69], [0.0, 4.16, 17.69], [-0.0, 6.24, 19.16], [0.0, 2.08, 19.16], [-6.24, 2.08, 20.63], [-2.08, 2.08, 20.63], [-2.08, 4.16, 22.1], [-6.24, 4.16, 22.1], [-0.0, 0.0, 23.58], [0.0, 4.16, 23.58], [0.0, 6.24, 25.05], [0.0, 2.08, 25.05], [-6.28, 2.08, 26.53], [-6.22, 6.25, 26.52], [-1.9, 4.17, 27.98], [-6.15, 4.17, 28.0], [-0.18, 7.82, 29.57], [-8.15, 4.66, 29.56], [-0.01, 2.08, 30.58], [-4.16, 2.03, 7.08], [-1.61, 6.25, 8.9], [-6.72, 6.25, 8.91], [-6.25, 0.01, 10.32], [-2.08, 0.0, 10.31], [-4.17, 4.19, 11.81], [-4.16, 8.3, 11.81], [-4.16, 2.08, 13.28], [-4.16, 6.24, 13.28], [-2.08, 6.24, 14.75], [-6.24, 6.24, 14.75], [-6.24, 0.0, 16.22], [-2.08, 0.0, 16.22], [-4.16, 4.16, 17.69], [-4.16, 0.0, 17.69], [-4.16, 2.08, 19.16], [-4.16, 6.24, 19.16], [-2.08, 6.24, 20.63], [-6.24, 6.24, 20.63], [-6.24, 0.0, 22.1], [-2.08, 0.0, 22.1], [-4.16, 4.16, 23.58], [-4.16, 0.0, 23.58], [-4.16, 2.08, 25.05], [-4.16, 6.24, 25.05], [-2.11, 6.23, 26.52], [-2.04, 2.08, 26.53], [-6.43, 8.32, 27.99], [-2.17, 8.32, 28.0], [-4.01, 3.85, 29.38], [-4.31, 0.32, 29.37], [-4.19, 6.25, 30.48], [-7.52, 4.58, 43.29], [-0.03, 2.08, 43.32], [-6.69, 2.91, 40.92], [-0.86, 3.74, 41.13], [-0.03, 2.08, 38.81], [-7.52, 4.57, 38.81], [-0.86, 3.75, 36.62], [-6.69, 2.91, 36.6], [-7.52, 4.58, 34.4], [-0.03, 2.08, 34.44], [-3.44, 4.55, 32.31], [-0.96, 3.79, 32.04], [-4.19, 6.25, 43.29], [-5.03, 3.74, 43.32], [-3.36, 4.58, 40.92], [-5.86, 5.41, 41.13], [-5.02, 3.74, 38.81], [-4.19, 6.24, 38.81], [-5.86, 5.41, 36.62], [-3.36, 4.58, 36.59], [-4.19, 6.24, 34.4], [-5.02, 3.74, 34.43], [-0.02, 6.24, 32.22], [-5.93, 5.42, 31.89], [-5.86, 1.25, 43.29], [-6.69, 7.07, 43.32], [-5.02, 7.91, 40.92], [-7.52, 0.41, 41.13], [-6.69, 7.07, 38.81], [-5.86, 1.24, 38.81], [-7.52, 0.41, 36.62], [-5.02, 7.91, 36.59], [-5.84, 1.25, 34.43], [-6.67, 7.06, 34.39], [-1.69, 1.26, 32.34], [-7.42, 0.37, 32.09], [-2.53, 2.92, 43.29], [-3.36, 0.41, 43.32], [-1.69, 1.25, 40.92], [-4.19, 2.08, 41.13], [-3.36, 0.41, 38.81], [-2.53, 2.91, 38.81], [-4.19, 2.08, 36.64], [-1.69, 1.25, 36.6], [-2.53, 2.91, 34.42], [-3.35, 0.42, 34.43], [-6.68, 2.9, 32.34], [-4.19, 2.08, 31.54], [-0.86, 7.91, 43.29], [-1.7, 5.41, 43.32], [-0.03, 6.24, 40.92], [-2.53, 7.07, 41.13], [-1.69, 5.41, 38.81], [-0.86, 7.9, 38.81], [-2.52, 7.07, 36.62], [-0.03, 6.24, 36.57], [-0.85, 7.91, 34.4], [-1.7, 5.42, 34.38], [-4.92, 7.94, 32.31], [-2.43, 7.07, 31.89]], "relaxed_positions_A": [[-8.32, 6.19, 7.08], [-5.77, 2.09, 8.9], [-2.56, 2.09, 8.91], [-2.09, 4.17, 10.32], [-6.24, 4.17, 10.31], [-0.0, 0.02, 11.81], [-0.0, 4.14, 11.81], [0.0, 6.24, 13.28], [0.0, 2.08, 13.28], [-6.24, 2.08, 14.75], [-2.08, 2.08, 14.75], [-2.08, 4.16, 16.22], [-6.24, 4.16, 16.22], [0.0, 0.0, 17.69], [0.0, 4.16, 17.69], [0.0, 6.24, 19.16], [0.0, 2.08, 19.16], [-6.24, 2.08, 20.63], [-2.08, 2.08, 20.63], [-2.08, 4.16, 22.1], [-6.24, 4.16, 22.1], [0.0, 0.0, 23.58], [0.0, 4.16, 23.58], [0.0, 6.24, 25.05], [0.0, 2.08, 25.05], [-6.29, 2.08, 26.54], [-6.21, 6.24, 26.52], [-1.87, 4.18, 27.98], [-6.14, 4.16, 28.02], [-0.2, 7.8, 29.58], [-8.13, 4.68, 29.58], [-0.02, 2.08, 30.56], [-4.16, 2.03, 7.08], [-1.61, 6.25, 8.9], [-6.72, 6.25, 8.91], [-6.25, 0.01, 10.32], [-2.08, 0.0, 10.31], [-4.17, 4.19, 11.81], [-4.16, 8.3, 11.81], [-4.16, 2.08, 13.28], [-4.16, 6.24, 13.28], [-2.08, 6.24, 14.75], [-6.24, 6.24, 14.75], [-6.24, 0.0, 16.22], [-2.08, 0.0, 16.22], [-4.16, 4.16, 17.69], [-4.16, 0.0, 17.69], [-4.16, 2.08, 19.16], [-4.16, 6.24, 19.16], [-2.08, 6.24, 20.63], [-6.24, 6.24, 20.63], [-6.24, 0.0, 22.1], [-2.08, 0.0, 22.1], [-4.16, 4.16, 23.58], [-4.16, 0.0, 23.58], [-4.16, 2.08, 25.05], [-4.16, 6.24, 25.05], [-2.11, 6.25, 26.52], [-2.04, 2.08, 26.54], [-6.46, 8.31, 27.98], [-2.19, 8.32, 28.02], [-3.97, 3.86, 29.39], [-4.36, 0.31, 29.39], [-4.18, 6.24, 30.48], [-7.52, 4.58, 43.35], [-0.02, 2.08, 43.38], [-6.68, 2.92, 40.98], [-0.85, 3.75, 41.19], [-0.02, 2.08, 38.87], [-7.51, 4.58, 38.87], [-0.86, 3.75, 36.65], [-6.68, 2.91, 36.66], [-7.52, 4.58, 34.42], [-0.02, 2.08, 34.45], [-3.46, 4.57, 32.32], [-0.98, 3.81, 32.03], [-4.19, 6.25, 43.35], [-5.02, 3.75, 43.38], [-3.35, 4.58, 40.98], [-5.85, 5.41, 41.19], [-5.02, 3.75, 38.87], [-4.18, 6.24, 38.87], [-5.85, 5.41, 36.65], [-3.35, 4.58, 36.64], [-4.18, 6.24, 34.43], [-5.02, 3.74, 34.44], [-0.02, 6.24, 32.21], [-5.95, 5.41, 31.89], [-5.85, 1.26, 43.35], [-6.68, 7.08, 43.38], [-5.01, 7.91, 40.98], [-7.51, 0.42, 41.19], [-6.68, 7.08, 38.87], [-5.85, 1.25, 38.87], [-7.51, 0.41, 36.65], [-5.01, 7.91, 36.64], [-5.84, 1.26, 34.43], [-6.67, 7.07, 34.41], [-1.67, 1.27, 32.36], [-7.38, 0.35, 32.03], [-2.52, 2.92, 43.35], [-3.35, 0.42, 43.38], [-1.68, 1.25, 40.98], [-4.18, 2.08, 41.19], [-3.35, 0.42, 38.87], [-2.52, 2.91, 38.87], [-4.18, 2.08, 36.67], [-1.68, 1.25, 36.66], [-2.53, 2.9, 34.43], [-3.34, 0.42, 34.44], [-6.7, 2.89, 32.36], [-4.18, 2.08, 31.67], [-0.86, 7.91, 43.35], [-1.69, 5.41, 43.38], [-0.02, 6.24, 40.98], [-2.52, 7.08, 41.19], [-1.69, 5.41, 38.87], [-0.85, 7.91, 38.87], [-2.51, 7.07, 36.65], [-0.02, 6.24, 36.62], [-0.84, 7.91, 34.42], [-1.69, 5.42, 34.41], [-4.9, 7.92, 32.32], [-2.41, 7.08, 31.88]], "largest_force_eV_per_A": 0.022}, "notes_on_the_results": {"warnings": ["The slab of InP carries a field, by which its levels are put 0.24 eV higher at the interface than in its middle. The values are less sure for that.", "Alone, the slab of InP has states deep in its gap, as a face that isn't fully reconstructed does. Its bare levels, the dipole and the work may therefore be far from a real surface's, and so may the line-up where the crystals hardly bond.", "Alone, the slab of InP has rearranged, moving an atom of P by 4.3 Å. Its bare levels are that slab's, and the work is measured against it.", "The method joins the film to the table's slab again only where under 0.5 J/m² of work is left, so this joined cell is the search's own, and may not be the lowest. A lower one would have a higher work, and could have another line-up and dipole.", "The comparison with measurements had each search's own bare slabs and joined cell, so it doesn't test a work that is found this way."], "why_null": "Values of other_endings that aren't known to be sound are left out."}, "run_times": ["structure search with the learned potential PET-MAD and D3 (124 atoms): 312 s on 16 vCPUs (AMD EPYC).", "r²SCAN+rVV10 potentials and edges of a bulk crystal in our DFT code (2 atoms): 13 s on 16 vCPUs (Intel Xeon).", "HSE06 band edges of a bulk crystal in our DFT code (2 atoms): 19 s on 16 vCPUs (Intel Xeon).", "r²SCAN+rVV10 relaxation of a slab in our DFT code, 7 runs (60 to 124 atoms): 42 to 281 s each on 16 vCPUs (AMD EPYC).", "r²SCAN+rVV10 single point of a slab in our DFT code, 7 runs (60 to 124 atoms): 58 to 318 s each on 16 vCPUs (AMD EPYC).", "r²SCAN+rVV10 single point of the table's slab in our DFT code (64 atoms): 64 s on 16 vCPUs (AMD EPYC).", "HSE06 band edges of InP, at listed points and over the zone, in our DFT code (2 atoms): 7 s on 16 vCPUs (AMD EPYC)."]}